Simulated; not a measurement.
{"formula": "La3RuAu", "space_group": "Pnma", "property": "orbital make-up of the electronic states", "method": {"name": "r²SCAN, with Löwdin's projections of the states", "program": "our DFT code", "known_error": "In our tests on 61 crystals, our DFT code and VASP agreed within 0.05 eV on a centre and 1 point on a share nine times in ten, but another choice of orbitals often changes a share by 10 to 60% of itself, and typically moves a centre by 0.1 eV, or by 0.3 for an early metal's d and 0.7 for a metal's p."}, "notes": ["Our DFT code projects the states on free atoms' orbitals, made orthogonal by Löwdin's method, and our own script averages over energy, so counts and shares are approximate.", "A shell's centre is the mean energy of the middle 80% of its filled states, over all its element's atoms, and its marks are the means around their 10% and 90% points. Its count includes its share of the bonds, so a formally empty shell has one too.", "Energies are from the Fermi level, and states are counted down to −12 eV, or −17 for La 5d. A shell may have gaps between its marks, so its centre is a mean and needn't be a level. Weight in a distant band can pull a mark far out, and the centre too.", "Densities of states are of both spins, and are converged to about 5%, except beside narrow peaks and in dips. Those at the Fermi level are averaged over about 0.1 eV, so beside a steep edge they take in its tail.", "The rest of the states lies in shells that aren't named, such as most elements' outer s, or in no orbital, as between the atoms. Most metals' empty p shells aren't projected on, so their neighbours' counts and shares take in part of that weight.", "The d shell of La is wide enough to take in part of the neighbours' states, so its weight in the filled states and at the Fermi level can be too high.", "The f shell of La is empty in the free atom, so its count is mixed in from other states, and its weight in the filled states and at the Fermi level depends much on the projection.", "These states are calculated without spin–orbit coupling, which would split Au 5d."], "structure": {"cell": {"a": 8.912, "b": 4.349, "c": 14.952}, "sites": [["La", "4c", 0.004, 0.25, 0.1117], ["La", "4c", 0.1757, 0.25, 0.7009], ["La", "4c", 0.3495, 0.25, 0.9643], ["Ru", "4c", 0.2946, 0.25, 0.5499], ["Au", "4c", 0.1162, 0.25, 0.3124]], "relaxed_in": "r²SCAN", "starting_structure": "a guess, made by putting other elements into another crystal's structure, and relaxing or resizing it with learned potentials"}, "values": {"filled_shells": {"La 5d": {"electrons_per_atom": 2.1, "centre_eV": -1.89, "lower_mark_eV": -4.4, "upper_mark_eV": -0.3}, "La 4f": {"electrons_per_atom": 0.2, "centre_eV": -1.9, "lower_mark_eV": -3.8, "upper_mark_eV": -0.3}, "Ru 4d": {"electrons_per_atom": 7.4, "centre_eV": -2.3, "lower_mark_eV": -2.9, "upper_mark_eV": -1.7}, "Au 5d": {"electrons_per_atom": 9.6, "centre_eV": -4.9, "lower_mark_eV": -5.0, "upper_mark_eV": -4.6}}, "states_at_the_fermi_level_per_eV_per_atom": 0.68, "mean_states_per_eV_per_atom_in_ranges_from_the_fermi_level": {"−1.5 to 0 eV": 0.58, "−0.3 to 0 eV": 0.66, "0 to 0.3 eV": 0.86, "0 to 1.5 eV": 1.23}, "shares_at_the_fermi_level_percent": {"La 5d": 65, "La 4f": 7, "Ru 4d": 6, "Au 5d": 1, "the rest": 22}, "states_at_the_fermi_level_per_eV_per_atom_of_its_element": {"La 5d": 0.73, "La 4f": 0.077, "Ru 4d": 0.19, "Au 5d": 0.046}}, "ground_state": {"method": "r²SCAN", "program": "our DFT code", "energy_above_hull_meV_per_atom": 0, "magnetic_order": "none"}, "notes_on_the_results": {"notes": ["Within 1.5 eV of the Fermi level the density of states, per eV and atom and averaged over about 0.1 eV, is highest (1.67) at +1.20 eV. Within 1.5 eV of the Fermi level it is lowest (0.29) at −1.30 eV."]}, "run_times": {"this_property": ["Our DFT code, r²SCAN single point with density of states (20 atoms, 96 k-points, 600-point k-mesh for the density of states): 3.8 min on 16 vCPUs (Intel Xeon)."]}}